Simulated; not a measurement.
{"formula": "CaMg3GeN4", "space_group": "I4_1/a", "property": "effective masses", "method": {"name": "r²SCAN without spin–orbit coupling or phonons, as the bare bands' conductivity masses, averaged over each edge's carriers at 300 K", "program": "The DFT code and BoltzTraP2 26.3.1", "known_error": "We have no test on bands as narrow as its holes', whose masses depend strongly on the functional, and whose real carriers often hop as small polarons, while in our tests the electrons' masses of 12 semiconductors were 8% off HSE06's."}, "notes": ["A carrier's mass is the harmonic mean over directions.", "The distance to the next band is the least at one k-point, among the states within 0.1 eV of the edge.", "Coordinates of k are in the reciprocal axes of the conventional cell.", "The remaining notes are on the crystal's structure and ground state.", "The gap in r²SCAN is typically 20 to 30% too narrow, by our tests."], "structure": {"origin_choice": 2, "cell": {"a": 11.632, "c": 13.499}, "sites": [["Ca", "16f", 0.2309, 0.0108, 0.4041], ["Mg", "16f", 0.003, 0.1069, 0.3182], ["Mg", "16f", 0.0184, 0.089, 0.0604], ["Mg", "16f", 0.0276, 0.0923, 0.5611], ["Ge", "16f", 0.0348, 0.0749, 0.8056], ["N", "16f", 0.0535, 0.4047, 0.9205], ["N", "16f", 0.0622, 0.4264, 0.6943], ["N", "16f", 0.0858, 0.4214, 0.1842], ["N", "16f", 0.0923, 0.4211, 0.4486]], "relaxed_in": "r²SCAN", "starting_structure": "a guess, made by putting other elements into another crystal's structure, and relaxing or resizing it with learned potentials"}, "values": {"electron_mass_mₑ": 0.29, "electron_masses_by_direction_mₑ": {"in the ab plane": 0.28, "along c": 0.31}, "electron_density_of_states_mass_mₑ": 0.28, "effective_density_of_conduction_states_at_300_K_per_cm3": 3.7e+18, "conduction_bottom_at": "Γ", "distance_to_the_next_conduction_band_eV": 0.89, "hole_mass_mₑ": 5.0, "hole_masses_by_direction_mₑ": {"in the ab plane": 4.4, "along c": 7.0}, "hole_density_of_states_mass_mₑ": 10, "effective_density_of_valence_states_at_300_K_per_cm3": 8.1e+20, "valence_top_at": "near k = (0.03, 0.73, 0.07)", "distance_to_the_next_valence_band_eV": 0.0}, "ground_state": {"method": "r²SCAN", "program": "dft", "energy_above_hull_meV_per_atom": 0, "magnetic_order": "none"}, "run_times": {"this_property": ["r²SCAN single point with band energies, 7 runs (72 atoms, 16 k-points): from 10 s (bands at 1 k-point) to 6.4 min (bands at 320 k-points) on 16 vCPUs, summing to 18 min.", "BoltzTraP2, band interpolation and Boltzmann transport (72 atoms, 18 bands, 430 irreducible k-points): 7 s on 4 vCPUs (AMD EPYC).", "Together these used 4.9 vCPU-hours."]}}